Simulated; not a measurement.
{"formula": "K2MgSnPo4", "space_group": "I-42m", "property": "band gap", "method": {"name": "HSE06, without phonons or spin–orbit coupling, but for the values that name the coupling", "program": "dft", "known_error": "We have no test against measurement on compounds of Po or At, and in our tests on 56 of Tl, Pb or Bi, HSE06 without spin–orbit coupling missed the measured gap by 0.5 eV on average, and was usually too wide."}, "notes": ["The change that spin–orbit coupling makes to the gap is from HSE06 made self-consistent with it.", "The gap with the coupling is the one to compare with measurement.", "In our tests on 16 gaps under 4 eV, HSE06 with the coupling was 0.2 eV narrower than measured on average, and it can be 1 eV narrower in an ionic crystal.", "Coordinates of k are in the reciprocal axes of the conventional cell.", "The remaining notes are on the crystal's structure and ground state.", "Nearly all the compounds of Po from which the hull is built are copies of like elements' compounds, so a missing competing phase is likelier than usual.", "The ground state's two gaps alone don't show whether spin–orbit coupling has inverted the bands."], "values": {"band_gap_eV": 1.08, "gap_type": "indirect", "valence_top_at": "Γ", "conduction_bottom_at": "zone-boundary point k = (1, 0, 0)", "least_direct_gap_eV": 1.28, "least_direct_gap_at": "zone-boundary point k = (1, 0, 0)", "band_gap_with_spin_orbit_eV": 0.58, "least_direct_gap_with_spin_orbit_eV": 1.0}, "structure": {"cell": {"a": 8.809, "c": 7.408}, "sites": [["K", "4c", 0, 0.5, 0], ["Mg", "2a", 0, 0, 0], ["Sn", "2b", 0, 0, 0.5], ["Po", "8i", 0.1794, 0.1794, 0.2558]], "relaxed_in": "r²SCAN+rVV10", "starting_structure": "a guess, made by putting other elements into another crystal's structure, with its cell estimated from like compounds, by learned potentials and a fit to DFT's volumes"}, "ground_state": {"method": "r²SCAN+rVV10", "program": "dft", "energy_above_hull_meV_per_atom": 0, "band_gap_eV": 0.8, "band_gap_with_spin_orbit_eV": 0.37, "magnetic_order": "none"}, "run_times": {"this_property": ["HSE06 single point with band energies (8 atoms, 45 k-points, bands at 5 k-points): 52 s on 16 vCPUs (Intel Xeon).", "HSE06+SOC single point with band energies (8 atoms, 45 k-points, bands at 2 k-points): 4.5 min on 32 vCPUs (Intel Xeon).", "Together these used 2.6 vCPU-hours."]}}